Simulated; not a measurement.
{"property": "nucleation of a metal on a surface: a small cluster, flat against heaped", "metal": "Nb", "atoms": 6, "substrate": "α-cristobalite SiO₂(101) with 4.9 single silanols per nm²", "series": ["Nb clusters on α-cristobalite SiO₂(101) with 4.9 single silanols per nm², by the number of atoms", "Clusters of 6 atoms on α-cristobalite SiO₂(101) with 4.9 single silanols per nm², by the metal", "Clusters of 6 Nb atoms, by the substrate"], "slab": "The slab was cut from the bulk crystal, with two sheets of tetrahedra. Its lowest layers are held at the bulk's places, and their cut bonds are capped with H. Its top was annealed with the learned potential PET-MAD-S 1.6, and r²SCAN+rVV10 then chose among several forms. Its cell has 112 atoms.", "method": "Plane-wave PAW DFT, with a dipole correction, a 2×2 k-mesh and 0.03 eV of Gaussian smearing, from which the energies are extrapolated to none. r²SCAN+rVV10 (cutoff 570 eV) chose the structures. PBEsol (510 eV) and rev-vdW-DF2 (510 eV) relaxed those again wherever they give a value, with no wider search. All are on r²SCAN+rVV10's lattice. HSE06+D3(BJ) (510 eV) gives single points on r²SCAN+rVV10's structures. In the DFT code each final energy had a search for lower electronic states with collinear spins, which doesn't try every magnetic order. There is no spin–orbit, zero-point or thermal term, and no vibrations were calculated. The free atom is in each method's lowest state, which needn't be the real atom's.", "search": "The learned potentials PET-MAD-S v1.6.0 and PET-OMat-S v1.0.0 (with D3) and a third one relaxed 510 random, grown and altered starts, and any that split or came within 4.3 Å of its periodic image was dropped. r²SCAN+rVV10 at 450 eV on a 1×1 k-mesh shifted off Γ began to relax 22 of their low structures, and went on with 8, of which 4 had the full settings. A potential also chose some of the relaxations' steps, but every structure here ends on DFT's own forces (at most 0.06 eV/Å, or 0.08 in the other relaxed methods).", "definitions": "A cluster is heaped if an atom sits on top of others, or stands over 1.2 Å above one and clearly further from the slab, so an upright one counts. Any other is called flat, and can be tilted, puckered or even three-dimensional. Either may be a saddle. One under which a bond of the slab has parted counts apart, as reacted. Reactions, alloying and defects weren't searched for. But for their difference, the energies are of the lower of flat and heaped, and a positive binding is a gain.", "known_errors": "This method missed our own marks against measurements. In r²SCAN+rVV10, dimers' binding on metals had a median error of 47% (0.09 eV; always guessing the measured median gives 34%), too strong in 6 of 14, with the right sign in 10 of 11 changes over 0.1 eV. Lone atoms' binding, nearly all on metals, had a median error of 26% (0.53 eV; always guessing the measured median gives 15%), too strong in 21 of 26, with the right sign in 48 of 62 changes over 0.1 eV. Whether the flat cluster of six is the lower gave the observed wetting in 50 of 59 pairs, and wrongly said 'wets' in 9 and 'does not wet' in 0, while guessing that metals alone are wetted gets 50. No nitride, silica or passivated face was among these. A search of twice the effort from another seed, on 25 random pairs of this sort, ended over 0.1 eV lower for 8 of 129 structures and as much higher for 1 (by at most 1.2 eV, or 11% of that one's binding against free atoms). It found 6 forms that the first hadn't, and missed 3. With a denser mesh (and a metal one layer thicker) or a wider sheet, the binding per atom of 12 clusters of four against free atoms moved by at most 0.09 eV (2%). Heaped less flat moved by at most 0.11 eV (10% of its mean size), but for one case whose new search missed the lowest heap, by 2.0 eV.", "doubts": ["Some of these results are doubtful; see the notes after them."], "note": "Its flat form's atoms differ in height by 1.1 Å, so that form isn't a level layer.", "energies_eV": {"heaped less flat, for the whole cluster (positive if flat is lower)": {"r²SCAN+rVV10": -2.74, "PBEsol": -2.62, "rev-vdW-DF2": -2.59, "HSE06+D3(BJ)": -2.8}, "binding per atom, against lone adatoms": {"r²SCAN+rVV10": 3.07, "PBEsol": 4.02, "rev-vdW-DF2": 3.76, "HSE06+D3(BJ)": 2.96}, "binding of the last atom, against a lone adatom": {"r²SCAN+rVV10": 3.92, "PBEsol": 5.06, "rev-vdW-DF2": 4.68}, "energy per atom over the bulk metal": {"r²SCAN+rVV10": 2.65, "PBEsol": 2.64, "rev-vdW-DF2": 2.55}, "binding per atom, against free atoms": {"r²SCAN+rVV10": 4.11, "PBEsol": 5.06, "rev-vdW-DF2": 4.79, "HSE06+D3(BJ)": 4.02}, "binding against two clusters, of 4 and 2 atoms": {"r²SCAN+rVV10": 5.06, "PBEsol": 5.52, "rev-vdW-DF2": 5.4, "HSE06+D3(BJ)": 5.17}, "binding against two clusters, of 3 and 3 atoms": {"r²SCAN+rVV10": 5.41, "PBEsol": 5.49, "rev-vdW-DF2": 5.43}}, "agreement_on_the_sign": {"heaped less flat, for the whole cluster (positive if flat is lower)": "all 4 methods agree", "binding per atom, against lone adatoms": "all 4 methods agree"}, "reacted_over_the_lowest_intact_in_r²SCAN+rVV10_eV": -4.77, "structures_in_r²SCAN+rVV10": {"surface_cell_ang": [[12.86, 0.0], [-2.05, 12.69]], "flat": {"shape": "three-dimensional", "raised_atoms": 0, "distances_between_neighbours_ang": [2.19, 2.2, 2.38, 2.38, 2.48, 2.6, 2.74, 2.76, 2.76], "each_atom's_nearest_in_the_slab_ang": ["O 2.42", "O 2.17", "Si 3.00, H 3.14, O 3.34", "O 2.26", "O 2.61, O 2.73", "O 2.47"], "heights_over_the_clean_slab's_highest_atom_but_H_ang": [0.59, 0.8, 1.7, 1.62, 1.15, 1.36], "largest_move_of_a_slab_atom_but_H_ang": 1.03, "bader_charge_e": 1.3, "atoms'_Hirshfeld_moments_muB": [-0.4, -0.2, 0.0, -0.1, 0.3, 0.2], "moment_of_the_cell_muB": 0.0, "highest_filled_and_lowest_empty_level_on_the_mesh_from_the_vacuum_eV": [-3.65, -2.91], "binding_within_the_cluster_lifted_off_and_frozen_eV": 19.02, "binding_of_that_frozen_cluster_to_the_slab_eV": 2.92, "distance_to_its_periodic_image_ang": 8.3, "atoms_from_its_middle_ang": ["Nb 0.27 -1.34 -0.61", "Nb -0.32 1.33 -0.40", "Nb -2.52 1.46 0.50", "Nb -2.02 -0.68 0.41", "Nb 2.59 -1.44 -0.05", "Nb 2.00 0.66 0.16"], "nearest_slab_atoms_ang": ["O -0.74 1.49 -2.53", "O -3.12 -1.13 -1.51", "O 0.50 -2.16 -2.87", "O 3.42 2.02 -1.35", "O 3.18 -2.06 -2.52", "O 1.72 -3.78 -1.16", "Si -2.06 0.20 -2.18", "H -2.96 -2.03 -1.85", "H 4.33 2.00 -1.01", "Si 1.86 -3.02 -2.60", "H -5.33 2.19 -0.70", "Si 0.35 2.05 -3.54", "H -5.06 -0.74 -1.06"]}, "heaped": {"shape": "three-dimensional", "raised_atoms": 2, "distances_between_neighbours_ang": [2.4, 2.41, 2.42, 2.47, 2.56, 2.62, 2.63, 2.64, 2.78, 2.83, 3.0, 3.07], "each_atom's_nearest_in_the_slab_ang": ["O 2.20", "O 2.20", "O 4.35", "O 2.47, O 2.66", "O 2.40", "H 3.96"], "heights_over_the_clean_slab's_highest_atom_but_H_ang": [0.8, 1.48, 3.01, 0.76, 1.25, 3.14], "largest_move_of_a_slab_atom_but_H_ang": 1.1, "bader_charge_e": 1.19, "atoms'_Hirshfeld_moments_muB": [-0.1, 0.1, -0.1, -0.6, 0.0, 0.7], "moment_of_the_cell_muB": 0.0, "highest_filled_and_lowest_empty_level_on_the_mesh_from_the_vacuum_eV": [-3.49, -2.83], "binding_within_the_cluster_lifted_off_and_frozen_eV": 21.26, "binding_of_that_frozen_cluster_to_the_slab_eV": 3.43, "distance_to_its_periodic_image_ang": 9.3, "atoms_from_its_middle_ang": ["Nb 1.19 -0.63 -0.94", "Nb -0.58 -2.12 -0.25", "Nb -0.84 0.01 1.27", "Nb -1.63 0.40 -0.98", "Nb 0.34 1.81 -0.49", "Nb 1.51 0.53 1.40"], "nearest_slab_atoms_ang": ["O -1.67 -2.87 -2.01", "O 1.02 -0.69 -3.14", "O 1.30 3.44 -1.96", "O -3.95 0.95 -1.62", "Si -0.46 -1.70 -2.79", "O -1.61 -0.63 -3.43", "H -1.46 -3.80 -2.20", "H 2.17 3.74 -1.63", "H -4.52 0.19 -1.45", "O -2.74 2.60 -3.07", "H -3.50 -2.47 -1.61", "H 4.23 0.52 -1.47", "Si 1.95 0.13 -4.15"]}, "reacted": {"shape": "three-dimensional", "distances_between_neighbours_ang": [2.26, 2.43, 2.44, 2.5, 2.52, 2.64, 2.74, 2.78, 2.78, 2.87], "each_atom's_nearest_in_the_slab_ang": ["H 2.00", "H 1.94, O 1.99", "O 2.13, O 2.20", "H 1.91", "H 1.97, O 2.23, O 2.44", "H 1.93, H 1.95, O 2.11"], "heights_over_the_clean_slab's_highest_atom_but_H_ang": [3.24, 1.82, 0.98, 2.97, 1.01, 1.17], "slab_bonds_parted": {"H–O": 3}, "largest_move_of_a_slab_atom_but_H_ang": 0.44, "bader_charge_e": 3.87, "atoms'_Hirshfeld_moments_muB": [0.5, 0.8, -0.1, -0.2, 1.2, -0.3], "moment_of_the_cell_muB": 2.0, "highest_filled_and_lowest_empty_level_on_the_mesh_from_the_vacuum_eV": [-3.76, -2.93], "distance_to_its_periodic_image_ang": 8.7, "atoms_from_its_middle_ang": ["Nb -0.84 0.15 1.37", "Nb -1.00 2.37 -0.05", "Nb 0.76 0.38 -0.89", "Nb 1.04 -1.47 1.11", "Nb 2.14 -1.72 -0.85", "Nb -2.10 0.29 -0.69"], "nearest_slab_atoms_ang": ["H 0.78 -2.93 -0.10", "H -2.71 -0.46 0.98", "H -2.89 1.95 -0.03", "O -0.76 3.50 -1.67", "O -0.77 -0.27 -2.22", "O 2.77 0.21 -1.76", "O 3.32 -3.41 -2.16", "H 4.26 -3.44 -1.91", "H -3.83 2.60 -1.43", "O 1.75 1.69 -3.60", "Si 3.09 0.85 -3.20", "O -3.65 0.89 -3.62"]}}, "states_in_HSE06+D3(BJ)": {"flat": {"moment_of_the_cell_muB": 0.0, "highest_filled_and_lowest_empty_level_on_the_mesh_from_the_vacuum_eV": [-3.75, -2.65]}, "heaped": {"moment_of_the_cell_muB": 0.0, "highest_filled_and_lowest_empty_level_on_the_mesh_from_the_vacuum_eV": [-3.65, -2.59]}, "clean slab": {"band_edges_from_the_vacuum_on_a_2x2_mesh_through_Gamma_eV": [-9.17, -1.4]}, "D3's_part_of_heaped_less_flat_which_can_jump_with_coordination_eV": 0.26}, "lone_adatom": {"binding_against_the_free_atom_eV": {"r²SCAN+rVV10": 1.04, "PBEsol": 1.04, "rev-vdW-DF2": 1.04, "HSE06+D3(BJ)": 1.06}, "in_r²SCAN+rVV10": {"each_atom's_nearest_in_the_slab_ang": ["O 2.27"], "heights_over_the_clean_slab's_highest_atom_but_H_ang": [1.23], "largest_move_of_a_slab_atom_but_H_ang": 0.46, "bader_charge_e": 0.2, "atoms'_Hirshfeld_moments_muB": [4.4], "moment_of_the_cell_muB": 5.0, "highest_filled_and_lowest_empty_level_on_the_mesh_from_the_vacuum_eV": [-3.75, -2.31]}}, "free_atom's_unpaired_electrons": {"r²SCAN+rVV10": 5.0, "PBEsol": 5.0, "rev-vdW-DF2": 5.0, "HSE06+D3(BJ)": 5.0}, "bulk_metal_cohesive_energy_eV": {"r²SCAN+rVV10": 6.76, "PBEsol": 7.7, "rev-vdW-DF2": 7.34}, "clean_slab_in_r²SCAN+rVV10": {"band_edges_from_the_vacuum_on_a_2x2_mesh_through_Gamma_eV": [-8.31, -1.59]}, "other_runs": "Those of the lone adatom, the clean slab and the other references are in this pair's record of two atoms, and each smaller cluster's in its own.", "notes_on_the_results": {"doubts": ["Under the flat cluster of 5, a slab atom over 4.5 Å away moved by 1.6 Å, so its energy may include a change of the surface itself.", "Under the heaped cluster of 5, a slab atom over 4.5 Å away moved by 1.6 Å, so its energy may include a change of the surface itself.", "With 1, 2, 3, 4, 5 and 6 Nb a reacted structure lies lower in r²SCAN+rVV10, so the intact ones that the energies use are only metastable.", "The program questioned the state or energy of the flat cluster in HSE06+D3(BJ) (unconfirmed_state), the free atom in PBEsol (fractionally_occupied_shell) and the free atom in rev-vdW-DF2 (fractionally_occupied_shell)."]}, "run_times": ["relaxations with a learned potential, and not DFT, 5 runs (118 atoms): 1 to 76 s each on one shared H100.", "search for a cluster's structures on the learned potential PET-MAD-S v1.6.0 (118 atoms): 1,943 s on 8 vCPUs (AMD EPYC).", "search for a cluster's structures on the learned potential PET-OMat-S v1.0.0 (118 atoms): 1,663 s on 8 vCPUs (AMD EPYC).", "r²SCAN+rVV10 points of a first look at a cluster, in the DFT code, 8 runs (118 atoms): 234 to 743 s each on 8 vCPUs (AMD EPYC, AMD EPYC 9755, Intel Xeon).", "r²SCAN+rVV10 points of a first look at a cluster (first steps chosen on PET-OMat-S v1.0.0, corrected to them), in the DFT code, 7 runs (118 atoms): 497 to 675 s each on 8 vCPUs (AMD EPYC 9755, Intel Xeon).", "r²SCAN+rVV10 points of a first look at a cluster (first steps chosen on PET-MAD-S v1.6.0, corrected to them), in the DFT code, 7 runs (118 atoms): 285 to 918 s each on 8 vCPUs (AMD EPYC, AMD EPYC 9755, Intel Xeon).", "r²SCAN+rVV10 points that relax a cluster, in the DFT code, 3 runs (118 atoms): 441 to 1,913 s each on 8 vCPUs (AMD EPYC, Intel Xeon).", "r²SCAN+rVV10 points that relax a cluster (first steps chosen on PET-OMat-S v1.0.0, corrected to them), in the DFT code, 2 runs (118 atoms): 544 to 3,877 s each on 8 vCPUs (AMD EPYC, Intel Xeon).", "r²SCAN+rVV10 points that relax a cluster (first steps chosen on PET-MAD-S v1.6.0, corrected to them), in the DFT code, 3 runs (118 atoms): 1,099 to 3,651 s each on 8 vCPUs (Intel Xeon).", "r²SCAN+rVV10 points that relax a cluster, with the search for lower states, in the DFT code, 2 runs (118 atoms): 809 to 905 s each on 16 vCPUs (AMD EPYC).", "r²SCAN+rVV10 points that relax a cluster, with the search for lower states (first steps chosen on PET-MAD-S v1.6.0, corrected to them), in the DFT code, 2 runs (118 atoms): 378 to 460 s each on 16 vCPUs (AMD EPYC).", "PBEsol points that relax a cluster, with the search for lower states, in the DFT code, 2 runs (118 atoms): 397 to 758 s each on 16 vCPUs (AMD EPYC, Intel Xeon).", "rev-vdW-DF2 points that relax a cluster, with the search for lower states, in the DFT code, 2 runs (118 atoms): 474 to 644 s each on 16 vCPUs (AMD EPYC).", "HSE06+D3(BJ) single point of a cluster on its slab, with the search for lower states, in the DFT code, 2 runs (118 atoms): 87 to 229 s each on one H100.", "r²SCAN+rVV10 single points of a cluster lifted off its slab, with the search for lower states, in the DFT code, 2 runs (6 atoms): 169 to 513 s each on 8 vCPUs (AMD EPYC, AMD EPYC 9755)."]}